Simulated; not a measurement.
{"title": "Diffusion of Cl through PtAl₂, as an interstitial", "series": ["Cl in intermetallic compounds, between the sites", "Light impurities in PtAl₂, between the sites"], "method": "Plane-wave PAW DFT in VASP 6.6.1, in a neutral periodic cell of the ideal crystal, of fixed size, with no spin–orbit coupling. The supercells have no spin, though PBEsol tested the guest's main structures for a moment. The learned potentials PET-OMat-S 1.0 and PET-MAD-S 1.6 proposed structures and shaped the optimiser's steps, and give none of the values. r²SCAN relaxed them with quicker settings: a coarse 2×2×2 k-mesh, a smearing of 0.2 eV, a cutoff of 400 eV, and softer PAW datasets, some with fewer semicore shells. Those also gave the guest's force constants, by central differences with the host held still. Its final energies are single points at 500 eV, with the recommended or harder datasets, on a 5×5×5 mesh in the coarse mesh's density (Harris's energy), extrapolated from a smearing of 0.1 eV to none. For those each structure was given any symmetry that it had within 0.1 Å, and stretched to those datasets' lattice, which was relaxed at 800 eV. r²SCAN+rVV10, PBEsol and RPBE gave single points at those structures on the coarse mesh, stretched to each one's own lattice (for r²SCAN+rVV10 only to first order, by the pressure), and take r²SCAN's correction for the mesh and its force constants. Each relaxed its own gases and elements.", "search": "Between them the potentials found 18 forms and tried 159 paths. r²SCAN's runs on those that could matter numbered 51 for single points, 7 for relaxations and 12 for searches for saddles. Each new saddle that converged was followed down to its ends. Twenty random cases were searched again, harder and from another seed but with the same potentials. They gave no path that was over 0.02 eV (1%) lower. The guest may push out a host atom that stays near, but the crystal has no other defect. In a real film, grain boundaries are often much faster than the lattice.", "definitions": "A migration barrier is the highest saddle of the lowest path found on which the guest can travel without end in those directions, over its lowest form. Directions are on the conventional cell's three axes. The diffusivity is a lone interstitial's, from harmonic transition-state theory for each hop found, summed over the crystal's network of them. It counts only the guest's own vibrations, and leaves out the host's, tunnelling, recrossing, expansion, melting and changes of phase. The theory fails where a barrier is under a few kT, and an error of 0.1 eV is 0.75 decades at 400 °C. The activation energy and D₀ are those of the tangent to ln D against 1/kT. The permeability is the interstitials' steady flux times a film's thickness, with 1 bar of each named gas on one side and no guest on the other. It assumes a dilute solution, surfaces in equilibrium with the gases, and that no compound of the guest forms, so under a reactive gas it's only a coefficient, to be scaled down to the guest's real activity. A relaxation volume is the defect's swelling of the crystal at a fixed shape: the rise in the cell's pressure times its volume, over the bulk modulus for an even scaling of the perfect crystal. A free crystal's can differ much where the crystal is anisotropic or its atoms shift under pressure, and a small one even in sign. The strain energy is roughly what the even swelling would release, and hasn't been taken off.", "known_errors": "We found no sound measurement for this sort of guest and host, so these values are unchecked. In tests, a still finer mesh moved barriers by up to 0.04 eV (3%) in eight cases, harder datasets at 600 eV by up to 0.01 eV (1%) in six, and a self-consistent density by as much in five. The fine mesh's own correction can be 0.2 eV (about 10%), so the path that the coarse one chose may not be quite the lowest. The cell's size wasn't tested. Relaxation volumes come from the coarse mesh, and were up to 12% off for five interstitials, and probably about 20% for copper's vacancy, though one doubtful test gave 50%. A hop that seemed to lie well under the highest had only one single point, which can miss its top.", "doubts": ["Some of these results are doubtful; see the notes after them."], "host": {"name": "PtAl₂", "structure": "fluorite", "space_group": "Fm-3m (225)", "r²SCAN lattice constants, Å": [5.902, 5.902, 5.902], "r²SCAN bulk modulus, under a uniform stretch with no relaxation, GPa": 143, "supercell": "96 sites, about 12 Å or more from their images", "formation energy, eV per atom": {"r²SCAN": -0.98, "r²SCAN+rVV10": -0.95, "PBEsol": -0.87, "RPBE": -0.89}, "r²SCAN mean Bader charges, e": {"Pt": -3.83, "Al": 1.91}}, "traps": "In r²SCAN, the Al vacancy binds this guest by 0.63 eV. In r²SCAN, the Pt vacancy binds this guest by 2.20 eV. Such traps lower the effective diffusivity, but not the steady permeation by interstitials.", "values": {"migration barrier in all three dimensions, eV": {"static": {"r²SCAN": 2.29, "r²SCAN+rVV10": 2.33, "PBEsol": 2.19, "RPBE": 1.96}, "with zero-point energies": {"r²SCAN": 2.29, "r²SCAN+rVV10": 2.34, "PBEsol": 2.19, "RPBE": 1.96}}, "agreement": "r²SCAN, r²SCAN+rVV10, PBEsol and RPBE put the lowest static barrier from 1.96 to 2.33 eV, a spread of 16% of r²SCAN's value.", "diffusivity": {"log₁₀ D, with D in m²/s": {"100 °C": {"r²SCAN": -37.5, "r²SCAN+rVV10": -38.2, "PBEsol": -36.4, "RPBE": -33.1}, "400 °C": {"r²SCAN": -24.0, "r²SCAN+rVV10": -24.3, "PBEsol": -23.3, "RPBE": -21.5}, "800 °C": {"r²SCAN": -17.7, "r²SCAN+rVV10": -17.9, "PBEsol": -17.2, "RPBE": -16.1}}, "activation energy at 400 °C, eV": {"r²SCAN": 2.25, "r²SCAN+rVV10": 2.3, "PBEsol": 2.17, "RPBE": 1.93}, "log₁₀ D₀ at 400 °C, with D₀ in m²/s": {"r²SCAN": -7.1, "r²SCAN+rVV10": -7.1, "PBEsol": -7.0, "RPBE": -7.1}}, "log₁₀ of the permeability, in atoms m⁻¹ s⁻¹": {"under Cl₂": {"100 °C": {"r²SCAN": -17.9, "r²SCAN+rVV10": -16.3, "PBEsol": -15.1, "RPBE": -19.4}, "400 °C": {"r²SCAN": -1.7, "r²SCAN+rVV10": -0.9, "PBEsol": -0.2, "RPBE": -2.6}, "800 °C": {"r²SCAN": 5.8, "r²SCAN+rVV10": 6.3, "PBEsol": 6.8, "RPBE": 5.2}}, "under HCl and H₂": {"100 °C": {"r²SCAN": -31.2, "r²SCAN+rVV10": -29.5, "PBEsol": -27.8, "RPBE": -31.9}, "400 °C": {"r²SCAN": -9.3, "r²SCAN+rVV10": -8.4, "PBEsol": -7.4, "RPBE": -9.7}, "800 °C": {"r²SCAN": 0.9, "r²SCAN+rVV10": 1.5, "PBEsol": 2.1, "RPBE": 0.7}}}}, "the lowest form, in r²SCAN": {"form": "The guest is on a site of Pt, 0.59 Å from its centre. An atom of Pt (3.5 Å from the guest) lies off the sites, or shares one.", "guest's nearest atoms' distances, Å": {"Al": [2.59, 2.59, 2.59, 2.59, 3.18, 3.18, 3.18, 3.18]}, "guest's Bader charge, e": -1.09, "guest's Bader volume, Å³": 24.7, "quanta of the guest's vibrations, meV": [13, 13, 22], "relaxation volume, Å³": 18.4, "strain energy of the fixed cell, eV": 0.09, "atoms around the guest (x y z from it, Å)": "Al -1.11 1.65 1.65; Al -1.11 -1.65 1.65; Al -1.11 1.65 -1.65; Al -1.11 -1.65 -1.65; Al 2.20 1.62 1.62; Al 2.20 -1.62 1.62; Al 2.20 1.62 -1.62; Al 2.20 -1.62 -1.62; Pt 3.47 0.00 0.00"}, "the highest saddle for travel in all three dimensions, in r²SCAN": {"on a hop in which": "the guest moves 1.45 Å, an atom of Al moves 1.34 Å and an atom of Al moves 1.34 Å", "form": "The guest lies 1.63 Å from the nearest site, which is one of Al. Sites with no atom of their own within 0.7 Å: Al (1.6 Å from the guest), Al (1.6 Å from the guest). An atom of Al (2.3 Å from the guest) lies off the sites, or shares one. An atom of Al (2.3 Å from the guest) lies off the sites, or shares one.", "guest's nearest atoms' distances, Å": {"Al": [2.26, 2.26], "Pt": [2.52, 2.52]}, "guest's Bader charge, e": -0.86, "guest's Bader volume, Å³": 19.0, "quanta of the guest's vibrations across the path, meV": [20, 38], "relaxation volume, Å³": 24.0, "strain energy of the fixed cell, eV": 0.16, "atoms around the guest (x y z from it, Å)": "Al -1.01 0.01 2.03; Al 0.01 -1.01 -2.03; Pt -2.20 1.24 0.11; Pt 1.24 -2.20 -0.11; Al 2.51 -0.52 1.52; Al -0.52 2.51 -1.52; Al -0.49 2.65 1.55; Al 2.65 -0.49 -1.55; Pt 1.03 0.98 -3.05; Pt 0.98 1.03 3.05"}, "path": {"about": "These hops can be repeated without end, with any steps between forms that differ by under 0.35 Å, which are taken to have no barrier and aren't listed. Energies here are r²SCAN's with the quicker settings, which can be 0.1 eV or more off, over form A, which is the lowest. A form with no energy wasn't fully relaxed in DFT, and its shape may be a learned potential's. A is in none of these hops, so the barrier includes their forms' height over it, and reaching them from A may cost more.", "forms": {"A": {"energy, eV": 0.0, "form": "The guest is on a site of Pt, 0.59 Å from its centre. An atom of Pt (3.5 Å from the guest) lies off the sites, or shares one.", "guest's nearest atoms' distances, Å": {"Al": [2.59, 2.59, 2.59, 2.59, 3.18, 3.18, 3.18, 3.18]}}, "B": {"energy, eV": 2.09, "form": "The guest lies 0.77 Å from the nearest site, which is one of Al. Site with no atom of its own within 0.7 Å: Al (0.8 Å from the guest). An atom of Al (3.0 Å from the guest) lies off the sites, or shares one.", "guest's nearest atoms' distances, Å": {"Pt": [2.44, 2.64, 2.74], "Al": [2.5, 2.64, 2.97, 3.07]}}, "C": {"energy, eV": 2.22, "form": "The guest lies 1.23 Å from the nearest site, which is one of Al. Site with no atom of its own within 0.7 Å: Al (1.2 Å from the guest). An atom of Al (2.3 Å from the guest) lies off the sites, or shares one.", "guest's nearest atoms' distances, Å": {"Al": [2.3, 2.47, 2.47], "Pt": [2.41, 2.84, 2.84]}}}, "hops": [{"from": "B", "to": "C", "in which": "an atom of Al moves 1.06 Å", "top, eV": 2.23}, {"from": "C", "to": "C", "in which": "the guest moves 1.45 Å, an atom of Al moves 1.34 Å and an atom of Al moves 1.34 Å", "top, eV": 2.31}, {"from": "C", "to": "B", "in which": "an atom of Al moves 1.06 Å", "top, eV": 2.23}]}, "notes_on_the_results": {"doubts": ["In the lowest interstitial at least one of the host's atoms has left its own site, which may take a high barrier. The values assume that such an atom stays near, though it may go off altogether and leave the guest with a vacancy. By the quicker settings, the guest in the undisturbed crystal lies about 2.8 eV higher, and would have a higher solution energy, a stronger binding to vacancies and perhaps a lower barrier, by up to that much.", "A hop for a further direction lies only a little under the highest by a single point, and its saddle wasn't converged, so that barrier might be higher."]}, "run_times": ["a perfect crystal, relaxed in r²SCAN in VASP, 4 runs (1 to 3 atoms): 50 to 246 s each on 32 vCPUs (AMD EPYC).", "a perfect crystal, relaxed in PBEsol in VASP, 3 runs (1 to 3 atoms): 27 to 56 s each on 32 vCPUs (AMD EPYC).", "a perfect crystal, relaxed in RPBE in VASP, 3 runs (1 to 3 atoms): 27 to 145 s each on 32 vCPUs (AMD EPYC).", "a perfect crystal, relaxed in r²SCAN+rVV10 in VASP, 3 runs (1 to 3 atoms): 52 to 120 s each on 32 vCPUs (AMD EPYC).", "a reference gas, relaxed in r²SCAN in VASP, with its vibrations, 3 runs (2 atoms): 197 to 272 s each on 16 vCPUs (AMD EPYC).", "a reference gas, relaxed in PBEsol in VASP, with its vibrations, 3 runs (2 atoms): 118 to 195 s each on 16 vCPUs (AMD EPYC).", "a reference gas, relaxed in RPBE in VASP, with its vibrations, 3 runs (2 atoms): 90 to 118 s each on 16 vCPUs (AMD EPYC).", "a reference gas, relaxed in r²SCAN+rVV10 in VASP, with its vibrations, 3 runs (2 atoms): 550 to 918 s each on 16 vCPUs (AMD EPYC).", "single points in r²SCAN and r²SCAN+rVV10 in VASP, with Bader charges by critic2, and r²SCAN's levels on the fine mesh, 6 runs (96 to 97 atoms): 1,577 to 2,922 s each on 32 vCPUs (AMD EPYC, Intel Xeon).", "a PBEsol single point in VASP, on the coarse mesh, 6 runs (96 to 97 atoms): 237 to 316 s each on 16 vCPUs (AMD EPYC, Intel Xeon).", "a RPBE single point in VASP, on the coarse mesh, 6 runs (96 to 97 atoms): 274 to 374 s each on 16 vCPUs (AMD EPYC, Intel Xeon).", "a search for forms and paths with the learned potential PET-OMat-S 1.0, which only proposes structures (97 atoms): 917 s on 8 vCPUs (Intel Xeon).", "a search for forms and paths with the learned potential PET-MAD-S 1.6, which only proposes structures (97 atoms): 857 s on 8 vCPUs (Intel Xeon).", "the choice of the next runs, with any further paths from the learned potential PET-OMat-S 1.0, 14 runs: 3 to 200 s each on 4 vCPUs (AMD EPYC).", "a r²SCAN single point in VASP, to screen a proposed structure, 51 runs (97 atoms): 197 to 489 s each on 16 vCPUs (AMD EPYC, Intel Xeon).", "a r²SCAN relaxation in VASP, with the guest's force constants, 7 runs (97 atoms): 941 to 1,471 s each on 32 vCPUs (AMD EPYC).", "a r²SCAN search for a saddle in VASP, with the guest's force constants and a descent to its ends, 11 runs (97 atoms): 1,010 to 15,520 s each on 32 vCPUs (AMD EPYC, Intel Xeon).", "a r²SCAN search for a saddle in VASP, from an elastic band, with the guest's force constants and a descent to its ends (97 atoms): 3,710 s on 32 vCPUs (Intel Xeon).", "PBEsol single points in VASP, with and without spin, 2 runs (97 atoms): 796 to 1,121 s each on 16 vCPUs (AMD EPYC, Intel Xeon)."]}